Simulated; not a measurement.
{"material": "R-3m CdCN₂(01-12) on Fm-3m BaF₂(110)", "family": "junctions of semiconductors and insulators", "design": {"substrate": "BaF2", "film": "CdCN2", "fit": 1}, "method": "One abrupt interface between two stoichiometric slabs in vacuum, at 0 K, with the film strained to the substrate. Indices are on the axes of each space group's standard setting. Each crystal was relaxed beforehand in r²SCAN+rVV10 in VASP. The learned potential PET-MAD ranked its faces and endings, and with D3 chose the arrangement, and but for magnetic metals and some other magnets set the film's thinning and inner displacements and each slab's far face, which DFT holds as they are. r²SCAN+rVV10 in our DFT code (PAW, 480 eV, dipole correction) relaxed up to 6 Å on each side of the interface, and the same atoms of each slab alone, for up to three pairs of endings. The values are those of the pair with the highest work of separation less the cost of its two cuts, which is the potential's less what the bare slabs gain in DFT. Band edges are those of the unstrained bulk crystals in HSE06, plus any spin–orbit shift from r²SCAN in VASP, lined up by the atoms' potentials in each slab's middle, and followed to the interface along any field there.", "check_against_measurements": {"summary": "The valence offsets were compared with published measurements on 103 pairs, whatever face was measured, and the conduction offsets on 40, many of them derived from measured gaps. They were 0.91 and 0.93 eV off (root mean square). Half of the valence offsets were within 0.38 eV, but 19 missed by over 1 eV, and the worst by 3.9 eV. Sorted afterwards, those with a face that is said to be made neutral by a partly filled plane, or with a warning of a field, did no better than predicting no change, and those with a gap of over 6 eV were about 1.2 eV off. The work and the dipole are unchecked. About a fifth of the library was added after this comparison: most of its magnets, ordered alloys and semimetals, every crystal of over 24 atoms, and those with Pr, Nd or a noble gas.", "properties": {"valence offset": {"bar": "missed, with a mean error in a change of 0.92 eV, against a bar of 0.35 and 1.76 for predicting no change", "least_change_taken_as_resolved": "0.95 eV"}, "conduction offset": {"bar": "missed, with a mean error in a change of 0.70 eV, against a bar of 0.35 and 1.42 for predicting no change", "least_change_taken_as_resolved": "0.95 eV"}}}, "known_limit": "Our DFT code often warns that a k-mesh, which is shifted off Γ, lacks the crystal's symmetry. For 107 bulk crystals with that warning, the HSE06 gaps were within 0.1 eV of VASP's. Its effect on the slabs is untested.", "warnings": ["Nothing tests how far the two crystals would react in time, or whether this interface could be grown. Other faces, endings or oxygen contents can give very different values."], "substrate": {"formula": "BaF2", "space_group": "Fm-3m", "lattice_lengths_A": [6.155, 6.155, 6.155], "face": "(110)", "cells_in_the_ending": 1, "outer_planes_before_relaxing": "BaF₂, BaF₂ at 2.2 Å", "on_the_relaxed_bare_face": "each element's outermost atom lies at a depth of 0.0 Å for F and 0.1 Å for Ba", "hse06_gap_eV": 8.84, "r2scan_rvv10_gap_without_spin_orbit_coupling_eV": 7.31, "spin_orbit_coupling_included": true, "bare_ionisation_energy_eV": 8.22, "bare_electron_affinity_eV": -0.61}, "film": {"formula": "CdCN2", "space_group": "R-3m", "lattice_lengths_A": [3.533, 3.533, 14.586], "face": "(01-12)", "cells_in_the_ending": 1, "outer_planes_before_relaxing": "N, CdC at 0.5 Å, N at 1.0 Å, N at 2.8 Å", "on_the_relaxed_bare_face": "each element's outermost atom lies at a depth of 0.0 Å for N, 0.5 Å for C and 0.6 Å for Cd", "note": "The lattice lengths are the unstrained crystal's, and the bare levels the strained film's.", "hse06_gap_eV": 3.6, "r2scan_rvv10_gap_without_spin_orbit_coupling_eV": 2.73, "spin_orbit_coupling_included": true, "bare_ionisation_energy_eV": 5.87, "bare_electron_affinity_eV": 2.27}, "fit": "3 cells of CdCN₂(01-12) on 2 of BaF₂(110), with [20-2-1] along [001], in 53.6 Å² and 138 atoms; the film is strained by +0.6% and −4.7% in the plane and +3.4% along its normal", "values": {"valence_offset_eV": 3.42, "conduction_offset_eV": -1.82, "work_of_separation_J_per_m2": 0.42, "shortest_distance_across_A": 2.25, "interface_dipole_eV": 1.06, "alignment": "straddling (type I), with the lower conduction edge in CdCN₂ and the higher valence edge in CdCN₂"}, "standard_errors": {}, "definitions": {"valence_offset_eV": "The film's valence edge less the substrate's.", "conduction_offset_eV": "The film's conduction edge less the substrate's.", "work_of_separation_J_per_m2": "The energy to part the interface into two relaxed slabs, with the film still strained.", "shortest_distance_across_A": "The shortest distance between an atom of the substrate and one of the film.", "interface_dipole_eV": "How far joining raises the film's levels against the substrate's, from where a common vacuum level puts them."}, "search": ["the learned potential PET-MAD, with D3's dispersion, relaxed 32 placings, and has a work of separation of 0.40 J/m² for this one", "BaF₂ ends, before relaxing and in one cell of its face, in BaF₂, BaF₂ at 2.2 Å", "CdCN₂ ends, before relaxing and in one cell of its face, in N, CdC at 0.5 Å, N at 1.0 Å, N at 2.8 Å"], "other_endings": [], "bonding": "shortest distance across 2.25 Å (Cd–F, the film's atom first); contacts within 1.17 times their covalent radii and 0.7 Å of both atoms' shortest: Cd–F 1.9 per nm² at 2.25 Å, N–Ba 3.7 per nm² at 2.90–3.05 Å, Cd–Ba 1.9 per nm² at 3.28 Å, C–Ba 1.9 per nm² at 3.29 Å", "structure": {"cell_A": [[0.0, 6.155, 0.0], [-8.705, 0.0, 0.0], [0.0, 0.0, 51.2]], "symbols": "Ba F F Ba F F Ba F F Ba F F Ba F F Ba F F Ba F F Ba F F Ba F F Ba F F Ba F F Ba F F Ba F F Ba F F Ba F F Ba F F Ba F F Ba F F N Cd C N N Cd C N N Cd C N N Cd C N N Cd C N N Cd C N N Cd C N N Cd C N N Cd C N N Cd C N N Cd C N N Cd C N N Cd C N N Cd C N N Cd C N N Cd C N N Cd C N N Cd C N N Cd C N N Cd C N N Cd C N", "substrate_atoms": 54, "positions_from_the_learned_potential_A": [[-4.35, 0.0, 6.64], [-2.18, 1.42, 6.56], [-2.18, 4.73, 6.55], [-2.18, 3.08, 8.62], [-4.35, 4.63, 8.7], [-4.35, 1.53, 8.7], [-4.35, 0.0, 10.89], [-2.18, 1.55, 10.86], [-2.18, 4.61, 10.86], [-2.18, 3.08, 13.06], [-4.35, 4.62, 13.06], [-4.35, 1.54, 13.06], [-4.35, 0.0, 15.23], [-2.18, 1.54, 15.23], [-2.18, 4.62, 15.23], [-2.18, 3.08, 17.41], [-4.35, 4.62, 17.41], [-4.35, 1.54, 17.41], [-4.37, 6.15, 19.6], [-2.19, 1.53, 19.6], [-2.18, 4.62, 19.58], [-2.15, 3.04, 21.76], [-4.25, 4.61, 21.81], [-4.45, 1.51, 21.86], [-4.18, 6.11, 23.9], [-2.13, 1.3, 23.55], [-2.15, 4.43, 24.28], [-0.0, 0.0, 6.64], [-6.53, 1.42, 6.56], [-6.53, 4.73, 6.55], [-6.53, 3.08, 8.62], [-0.0, 4.63, 8.7], [-8.7, 1.53, 8.7], [-0.0, 0.0, 10.89], [-6.53, 1.55, 10.86], [-6.53, 4.61, 10.86], [-6.53, 3.08, 13.06], [0.0, 4.62, 13.06], [0.0, 1.54, 13.06], [0.0, 0.0, 15.23], [-6.53, 1.54, 15.23], [-6.53, 4.62, 15.23], [-6.53, 3.08, 17.41], [0.0, 4.62, 17.41], [0.0, 1.54, 17.41], [-8.69, 6.15, 19.57], [-6.51, 1.56, 19.61], [-6.52, 4.59, 19.65], [-6.56, 3.1, 21.89], [-0.05, 4.59, 21.75], [-8.64, 1.51, 21.71], [-0.05, 6.08, 23.85], [-7.38, 2.01, 24.36], [-6.43, 5.06, 23.63], [-1.73, 1.28, 44.65], [-8.23, 1.32, 44.09], [-2.38, 0.37, 44.17], [-0.13, 3.54, 43.69], [-2.61, 3.12, 41.77], [-0.34, 3.25, 41.29], [-0.35, 0.17, 41.23], [-0.98, 5.42, 40.69], [-0.63, 2.89, 38.94], [-1.22, 5.05, 38.38], [-1.23, 1.98, 38.38], [-1.82, 1.07, 37.81], [-4.33, 0.73, 36.02], [-2.02, 0.85, 35.46], [-7.83, 1.87, 35.46], [-8.42, 0.96, 34.9], [-2.22, 0.62, 33.11], [-8.63, 0.74, 32.54], [-2.82, 5.87, 32.54], [-0.52, 2.91, 31.98], [-3.0, 2.44, 30.24], [-0.75, 2.58, 29.56], [-0.84, 5.64, 29.64], [-1.45, 4.74, 29.07], [-0.99, 2.23, 27.17], [-1.72, 4.36, 26.65], [-1.7, 1.31, 26.76], [-2.4, 0.39, 26.35], [-4.63, 3.33, 44.65], [-2.43, 3.37, 44.09], [-5.28, 2.42, 44.17], [-3.04, 5.59, 43.69], [-5.52, 5.17, 41.77], [-3.24, 5.31, 41.29], [-3.25, 2.22, 41.23], [-3.88, 1.32, 40.69], [-3.53, 4.94, 38.94], [-4.13, 0.95, 38.38], [-4.13, 4.03, 38.38], [-4.72, 3.12, 37.81], [-7.23, 2.78, 36.02], [-4.92, 2.9, 35.46], [-2.02, 3.92, 35.46], [-2.62, 3.01, 34.9], [-5.13, 2.68, 33.11], [-2.82, 2.79, 32.54], [-5.73, 1.77, 32.54], [-3.42, 4.96, 31.98], [-5.98, 4.46, 30.21], [-3.7, 4.56, 29.66], [-3.67, 1.53, 29.79], [-4.35, 0.61, 29.36], [-3.99, 4.28, 27.24], [-4.54, 0.37, 27.15], [-4.53, 3.31, 26.7], [-5.05, 2.35, 26.15], [-7.53, 5.38, 44.65], [-5.33, 5.42, 44.09], [-8.18, 4.47, 44.17], [-5.94, 1.49, 43.69], [-8.42, 1.07, 41.77], [-6.14, 1.2, 41.29], [-6.15, 4.27, 41.23], [-6.78, 3.37, 40.69], [-6.43, 0.83, 38.94], [-7.03, 3.0, 38.38], [-7.03, 6.08, 38.38], [-7.63, 5.17, 37.81], [-1.43, 4.83, 36.02], [-7.83, 4.95, 35.46], [-4.93, 5.98, 35.46], [-5.52, 5.06, 34.9], [-8.03, 4.73, 33.11], [-5.72, 4.85, 32.54], [-8.63, 3.82, 32.54], [-6.32, 0.86, 31.98], [-0.22, 0.38, 30.21], [-6.68, 0.51, 29.68], [-6.59, 3.58, 29.62], [-7.2, 2.7, 29.01], [-6.82, 0.22, 27.32], [-7.37, 2.45, 26.57], [-7.49, 5.47, 26.83], [-8.16, 4.6, 26.3]], "relaxed_positions_A": [[-4.35, 0.0, 6.64], [-2.18, 1.42, 6.56], [-2.18, 4.73, 6.55], [-2.18, 3.08, 8.62], [-4.35, 4.63, 8.7], [-4.35, 1.53, 8.7], [-4.35, 0.0, 10.89], [-2.18, 1.55, 10.86], [-2.18, 4.61, 10.86], [-2.18, 3.08, 13.06], [-4.35, 4.62, 13.06], [-4.35, 1.54, 13.06], [-4.35, 0.0, 15.23], [-2.18, 1.54, 15.23], [-2.18, 4.62, 15.23], [-2.18, 3.08, 17.41], [-4.35, 4.62, 17.41], [-4.35, 1.54, 17.41], [-4.37, 6.16, 19.6], [-2.2, 1.54, 19.6], [-2.18, 4.63, 19.56], [-2.16, 3.06, 21.76], [-4.25, 4.62, 21.79], [-4.46, 1.52, 21.85], [-4.19, 6.13, 23.89], [-2.14, 1.29, 23.51], [-2.17, 4.42, 24.26], [-0.0, 0.0, 6.64], [-6.53, 1.42, 6.56], [-6.53, 4.73, 6.55], [-6.53, 3.08, 8.62], [-0.0, 4.63, 8.7], [-8.7, 1.53, 8.7], [-0.0, 0.0, 10.89], [-6.53, 1.55, 10.86], [-6.53, 4.61, 10.86], [-6.53, 3.08, 13.06], [0.0, 4.62, 13.06], [0.0, 1.54, 13.06], [0.0, 0.0, 15.23], [-6.53, 1.54, 15.23], [-6.53, 4.62, 15.23], [-6.53, 3.08, 17.41], [0.0, 4.62, 17.41], [0.0, 1.54, 17.41], [-8.69, 6.16, 19.58], [-6.51, 1.56, 19.6], [-6.52, 4.59, 19.65], [-6.56, 3.11, 21.89], [-0.06, 4.6, 21.74], [-8.64, 1.52, 21.7], [-0.06, 6.09, 23.86], [-7.34, 1.99, 24.35], [-6.44, 5.07, 23.6], [-1.71, 1.31, 44.65], [-8.21, 1.35, 44.08], [-2.36, 0.39, 44.17], [-0.11, 3.56, 43.69], [-2.59, 3.14, 41.77], [-0.32, 3.28, 41.29], [-0.32, 0.2, 41.23], [-0.96, 5.45, 40.69], [-0.61, 2.91, 38.94], [-1.2, 5.08, 38.38], [-1.2, 2.0, 38.38], [-1.8, 1.09, 37.81], [-4.31, 0.76, 36.02], [-2.0, 0.87, 35.46], [-7.81, 1.9, 35.46], [-8.4, 0.99, 34.89], [-2.2, 0.65, 33.11], [-8.61, 0.77, 32.54], [-2.8, 5.9, 32.54], [-0.5, 2.94, 31.98], [-3.0, 2.44, 30.24], [-0.74, 2.58, 29.56], [-0.83, 5.64, 29.63], [-1.44, 4.75, 29.05], [-1.0, 2.22, 27.17], [-1.72, 4.35, 26.65], [-1.71, 1.3, 26.75], [-2.39, 0.38, 26.33], [-4.61, 3.36, 44.65], [-2.41, 3.4, 44.08], [-5.26, 2.44, 44.17], [-3.02, 5.62, 43.69], [-5.5, 5.2, 41.77], [-3.22, 5.33, 41.29], [-3.23, 2.25, 41.23], [-3.86, 1.35, 40.69], [-3.51, 4.96, 38.94], [-4.11, 0.98, 38.38], [-4.11, 4.06, 38.38], [-4.7, 3.14, 37.81], [-7.21, 2.81, 36.02], [-4.9, 2.92, 35.46], [-2.0, 3.95, 35.46], [-2.6, 3.04, 34.89], [-5.11, 2.7, 33.11], [-2.8, 2.82, 32.54], [-5.71, 1.79, 32.54], [-3.4, 4.99, 31.98], [-5.98, 4.46, 30.21], [-3.69, 4.57, 29.67], [-3.67, 1.53, 29.77], [-4.35, 0.62, 29.31], [-3.99, 4.26, 27.27], [-4.55, 0.34, 27.13], [-4.53, 3.29, 26.71], [-5.04, 2.34, 26.15], [-7.51, 5.41, 44.65], [-5.31, 5.45, 44.08], [-8.16, 4.5, 44.17], [-5.92, 1.51, 43.69], [-8.4, 1.09, 41.77], [-6.12, 1.23, 41.29], [-6.13, 4.3, 41.23], [-6.76, 3.4, 40.69], [-6.41, 0.86, 38.94], [-7.01, 3.03, 38.38], [-7.01, 6.11, 38.38], [-7.6, 5.2, 37.81], [-1.4, 4.86, 36.02], [-7.81, 4.98, 35.46], [-4.91, 6.0, 35.46], [-5.5, 5.09, 34.89], [-8.01, 4.75, 33.11], [-5.7, 4.87, 32.54], [-8.61, 3.85, 32.54], [-6.3, 0.88, 31.98], [-0.22, 0.38, 30.21], [-6.67, 0.52, 29.68], [-6.59, 3.58, 29.6], [-7.19, 2.71, 28.98], [-6.82, 0.2, 27.33], [-7.37, 2.44, 26.56], [-7.49, 5.45, 26.82], [-8.15, 4.59, 26.27]], "largest_force_eV_per_A": 0.069}, "run_times": ["structure search with the learned potential PET-MAD and D3 (138 atoms): 445 s on 16 vCPUs (AMD EPYC).", "r²SCAN+rVV10 potentials and edges of a bulk crystal in our DFT code, 2 runs (3 to 4 atoms): 4 to 10 s each on 16 vCPUs (AMD EPYC).", "HSE06 band edges of a bulk crystal in our DFT code, 2 runs (3 to 4 atoms): 6 s each on 16 vCPUs (AMD EPYC).", "r²SCAN+rVV10 relaxation of a slab in our DFT code, 3 runs (54 to 138 atoms): 37 to 192 s each on 16 vCPUs (AMD EPYC).", "r²SCAN+rVV10 single point of a slab in our DFT code, 3 runs (54 to 138 atoms): 40 to 207 s each on 16 vCPUs (AMD EPYC)."]}